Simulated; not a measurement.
{"material": "Fm-3m NaI(100) on R-3 Y₆WO₁₂(11-20)", "family": "junctions of semiconductors and insulators", "design": {"substrate": "Y6WO12", "film": "NaI", "fit": 1}, "method": "One abrupt interface between two stoichiometric slabs in vacuum, at 0 K, with the film strained to the substrate. Indices are on the axes of each space group's standard setting. Each crystal was relaxed beforehand in r²SCAN+rVV10 in VASP. The learned potential PET-MAD ranked its faces and endings, and with D3 chose the arrangement, and but for magnetic metals and some other magnets set the film's thinning and inner displacements and each slab's far face, which DFT holds as they are. r²SCAN+rVV10 in our DFT code (PAW, 480 eV, dipole correction) relaxed up to 6 Å on each side of the interface, and the same atoms of each slab alone, for up to three pairs of endings. The values are those of the pair with the highest work of separation less the cost of its two cuts, which is the potential's less what the bare slabs gain in DFT. Band edges are those of the unstrained bulk crystals in HSE06, plus any spin–orbit shift from r²SCAN in VASP, lined up by the atoms' potentials in each slab's middle, and followed to the interface along any field there.", "check_against_measurements": {"summary": "The valence offsets were compared with published measurements on 103 pairs, whatever face was measured, and the conduction offsets on 40, many of them derived from measured gaps. They were 0.91 and 0.93 eV off (root mean square). Half of the valence offsets were within 0.38 eV, but 19 missed by over 1 eV, and the worst by 3.9 eV. Sorted afterwards, those with a face that is said to be made neutral by a partly filled plane, or with a warning of a field, did no better than predicting no change, and those with a gap of over 6 eV were about 1.2 eV off. The work and the dipole are unchecked. About a fifth of the library was added after this comparison: most of its magnets, ordered alloys and semimetals, every crystal of over 24 atoms, and those with Pr, Nd or a noble gas.", "properties": {"valence offset": {"bar": "missed, with a mean error in a change of 0.92 eV, against a bar of 0.35 and 1.76 for predicting no change", "least_change_taken_as_resolved": "0.95 eV"}, "conduction offset": {"bar": "missed, with a mean error in a change of 0.70 eV, against a bar of 0.35 and 1.42 for predicting no change", "least_change_taken_as_resolved": "0.95 eV"}}}, "known_limit": "Our DFT code often warns that a k-mesh, which is shifted off Γ, lacks the crystal's symmetry. For 107 bulk crystals with that warning, the HSE06 gaps were within 0.1 eV of VASP's. Its effect on the slabs is untested.", "warnings": ["Nothing tests how far the two crystals would react in time, or whether this interface could be grown. Other faces, endings or oxygen contents can give very different values."], "caution": "Some of these results are doubtful; see the notes after them.", "substrate": {"formula": "Y6WO12", "space_group": "R-3", "lattice_lengths_A": [9.737, 9.737, 9.293], "face": "(11-20)", "cells_in_the_ending": 1, "outer_planes_before_relaxing": "YO, YO at 0.8 Å, O₂ at 1.1 Å, YO at 1.5 Å", "on_the_relaxed_bare_face": "each element's outermost atom lies at a depth of 0.0 Å for O, 0.0 Å for Y and 2.0 Å for W", "hse06_gap_eV": 4.42, "r2scan_rvv10_gap_without_spin_orbit_coupling_eV": 3.46, "spin_orbit_coupling_included": true, "bare_ionisation_energy_eV": 5.15, "bare_electron_affinity_eV": 0.74}, "film": {"formula": "NaI", "space_group": "Fm-3m", "lattice_lengths_A": [6.381, 6.381, 6.381], "face": "(100)", "cells_in_the_ending": 1, "outer_planes_before_relaxing": "NaI, NaI at 3.2 Å", "on_the_relaxed_bare_face": "each element's outermost atom lies at a depth of 0.0 Å for I and 0.2 Å for Na", "note": "The lattice lengths are the unstrained crystal's, and the bare levels the strained film's.", "hse06_gap_eV": 4.47, "r2scan_rvv10_gap_without_spin_orbit_coupling_eV": 4.49, "spin_orbit_coupling_included": true, "bare_ionisation_energy_eV": 6.13, "bare_electron_affinity_eV": 1.66}, "fit": "5 cells of NaI(100) on 2 of Y₆WO₁₂(11-20), with [001] along [1-10-1], in 104.5 Å² and 212 atoms; the film is strained by +3.5% and −0.9% in the plane and −0.3% along its normal", "values": {"valence_offset_eV": 0.51, "conduction_offset_eV": 0.56, "work_of_separation_J_per_m2": 0.69, "shortest_distance_across_A": 2.3, "interface_dipole_eV": 1.48, "alignment": "staggered (type II), with the lower conduction edge in Y₆WO₁₂ and the higher valence edge in NaI"}, "standard_errors": {}, "definitions": {"valence_offset_eV": "The film's valence edge less the substrate's.", "conduction_offset_eV": "The film's conduction edge less the substrate's.", "work_of_separation_J_per_m2": "The energy to part the interface into two relaxed slabs, with the film still strained.", "shortest_distance_across_A": "The shortest distance between an atom of the substrate and one of the film.", "interface_dipole_eV": "How far joining raises the film's levels against the substrate's, from where a common vacuum level puts them."}, "search": ["the learned potential PET-MAD, with D3's dispersion, relaxed 32 placings, and has a work of separation of 0.75 J/m² for this one", "Y₆WO₁₂ ends, before relaxing and in one cell of its face, in YO, YO at 0.8 Å, O₂ at 1.1 Å, YO at 1.5 Å", "NaI ends, before relaxing and in one cell of its face, in NaI, NaI at 3.2 Å"], "other_endings": [], "bonding": "shortest distance across 2.30 Å (Na–O, the film's atom first); contacts within 1.17 times their covalent radii and 0.7 Å of both atoms' shortest: Na–O 6.7 per nm² at 2.30–2.66 Å, I–Y 5.7 per nm² at 3.00–3.62 Å, Na–Y 1.0 per nm² at 4.01 Å", "structure": {"cell_A": [[6.418, 0.0, 0.0], [2.551, 16.278, 0.0], [0.0, 0.0, 50.4]], "symbols": "Y O O Y O O Y O O W O O Y O O Y O O Y Y O O Y O O Y O O W O O Y O O Y O O Y Y O O Y O O Y O O W O O Y O O Y O O Y Y O O Y O O Y O O W O O Y O O Y O O Y Y O O Y O O Y O O W O O Y O O Y O O Y Y O O Y O O Y O O W O O Y O O Y O O Y Y O O Y O O Y O O W O O Y O O Y O O Y Y O O Y O O Y O O W O O Y O O Y O O Y Na I Na I Na I Na I Na I Na I Na I Na I Na I Na I Na I Na I Na I Na I Na I Na I Na I Na I Na I Na I Na I Na I Na I Na I Na I Na I Na I Na I Na I Na I", "substrate_atoms": 152, "positions_from_the_learned_potential_A": [[4.06, 0.94, 6.71], [1.24, 7.07, 6.7], [5.06, 2.82, 7.43], [5.69, 7.63, 7.59], [2.21, 1.47, 7.45], [4.86, 5.54, 7.72], [2.58, 5.82, 8.0], [3.51, 8.03, 7.89], [0.83, 4.33, 8.36], [5.48, 4.03, 8.73], [3.51, 3.97, 9.31], [1.13, 0.11, 9.62], [1.96, 2.3, 9.54], [6.05, 2.58, 9.94], [2.26, 6.58, 9.94], [5.44, 0.36, 10.26], [5.59, 5.13, 10.43], [3.43, 0.95, 10.77], [6.74, 7.11, 11.09], [3.25, 5.06, 11.33], [2.04, 3.12, 11.61], [4.27, 7.07, 12.04], [6.44, 3.76, 12.19], [1.28, 5.66, 12.39], [5.86, 1.5, 12.55], [3.48, 1.86, 12.8], [4.34, 3.97, 12.86], [1.86, 0.17, 13.12], [4.48, 8.14, 13.63], [2.63, 7.97, 14.15], [6.56, 4.16, 14.41], [1.01, 6.28, 14.46], [5.05, 6.64, 14.72], [3.21, 2.48, 14.88], [4.46, 4.38, 15.08], [0.22, 1.07, 15.23], [2.46, 5.01, 15.65], [1.28, 3.07, 15.91], [4.17, 1.0, 16.23], [7.48, 7.2, 16.48], [5.23, 3.0, 16.91], [5.48, 7.83, 17.06], [2.24, 1.59, 17.26], [4.89, 5.57, 17.42], [2.51, 5.93, 17.67], [3.37, 8.04, 17.73], [0.89, 4.24, 17.99], [5.45, 4.07, 18.5], [3.59, 3.9, 19.02], [1.11, 0.09, 19.28], [1.97, 2.21, 19.33], [6.01, 2.57, 19.58], [2.24, 6.55, 19.74], [5.43, 0.31, 19.95], [5.67, 5.14, 20.1], [3.42, 0.96, 20.57], [6.71, 7.15, 20.77], [3.16, 5.07, 21.06], [1.99, 3.11, 21.4], [4.31, 7.06, 21.68], [6.39, 3.74, 21.89], [1.23, 5.64, 22.2], [5.83, 1.48, 22.26], [3.49, 1.78, 22.65], [4.27, 3.97, 22.55], [1.94, 0.09, 22.87], [2.56, 16.27, 23.37], [2.65, 7.87, 23.78], [6.35, 4.22, 24.2], [7.27, 6.42, 24.15], [4.99, 6.7, 24.41], [3.24, 2.63, 24.75], [4.2, 4.61, 24.63], [0.36, 1.16, 24.77], [2.14, 5.22, 25.49], [1.3, 3.11, 25.36], [2.12, 9.08, 6.71], [5.73, 15.21, 6.7], [3.13, 10.96, 7.43], [3.76, 15.77, 7.59], [6.7, 9.61, 7.45], [2.93, 13.68, 7.72], [7.06, 13.96, 8.0], [8.0, 16.17, 7.89], [5.32, 12.47, 8.36], [3.54, 12.17, 8.73], [8.0, 12.11, 9.31], [5.62, 8.24, 9.62], [6.44, 10.44, 9.54], [4.12, 10.72, 9.94], [6.75, 14.72, 9.94], [3.51, 8.5, 10.26], [3.65, 13.27, 10.43], [1.5, 9.09, 10.77], [4.81, 15.25, 11.09], [7.74, 13.2, 11.33], [6.52, 11.26, 11.61], [8.75, 15.2, 12.04], [4.51, 11.9, 12.19], [5.76, 13.8, 12.39], [3.92, 9.64, 12.55], [7.96, 10.0, 12.8], [2.41, 12.11, 12.86], [6.34, 8.31, 13.12], [2.55, 16.28, 13.63], [7.11, 16.11, 14.15], [4.63, 12.3, 14.41], [5.49, 14.42, 14.46], [3.11, 14.77, 14.72], [7.69, 10.62, 14.88], [2.53, 12.52, 15.08], [4.7, 9.21, 15.23], [6.94, 13.15, 15.65], [5.77, 11.21, 15.91], [2.23, 9.14, 16.23], [5.55, 15.33, 16.48], [3.3, 11.14, 16.91], [3.54, 15.97, 17.06], [6.73, 9.73, 17.26], [2.96, 13.71, 17.42], [7.0, 14.07, 17.67], [7.86, 16.18, 17.73], [5.38, 12.38, 17.99], [3.52, 12.21, 18.5], [8.08, 12.04, 19.02], [5.6, 8.23, 19.28], [6.46, 10.35, 19.33], [4.08, 10.71, 19.58], [6.73, 14.68, 19.74], [3.49, 8.45, 19.95], [3.74, 13.28, 20.1], [1.47, 9.08, 20.51], [4.78, 15.29, 20.81], [7.7, 13.23, 21.07], [6.53, 11.27, 21.36], [2.45, 15.21, 21.71], [4.52, 11.89, 21.89], [5.77, 13.79, 22.2], [3.87, 9.62, 22.14], [7.97, 9.94, 22.57], [2.42, 12.11, 22.55], [6.37, 8.26, 22.8], [4.43, 8.19, 23.3], [7.22, 15.92, 23.79], [4.64, 12.28, 24.17], [5.51, 14.43, 24.23], [3.18, 14.76, 24.49], [7.77, 10.65, 24.63], [2.45, 12.56, 24.66], [4.74, 9.38, 24.68], [6.89, 13.14, 25.54], [5.91, 11.11, 25.44], [3.71, 12.19, 43.53], [6.92, 12.19, 43.7], [6.93, 12.2, 40.5], [3.71, 12.19, 40.44], [3.71, 12.19, 37.3], [6.92, 12.19, 37.3], [6.92, 12.19, 34.12], [3.71, 12.19, 34.12], [3.69, 12.13, 30.97], [6.88, 12.24, 30.81], [7.09, 13.15, 27.86], [3.74, 12.13, 27.64], [6.79, 15.45, 43.53], [3.58, 15.44, 43.7], [3.59, 15.45, 40.5], [6.79, 15.45, 40.44], [6.78, 15.44, 37.3], [3.57, 15.44, 37.3], [3.57, 15.44, 34.12], [6.78, 15.44, 34.12], [6.62, 15.49, 30.97], [3.42, 15.4, 30.84], [2.84, 15.94, 26.52], [6.16, 15.91, 27.38], [3.98, 5.68, 43.53], [7.19, 5.68, 43.7], [7.19, 5.69, 40.5], [3.97, 5.68, 40.44], [3.97, 5.68, 37.3], [7.18, 5.68, 37.3], [7.18, 5.68, 34.12], [3.97, 5.68, 34.12], [4.15, 5.77, 31.01], [0.94, 5.68, 30.94], [1.46, 5.72, 27.78], [4.6, 5.46, 27.8], [0.9, 2.43, 43.53], [4.11, 2.42, 43.7], [4.12, 2.43, 40.5], [0.9, 2.42, 40.44], [0.89, 2.42, 37.3], [4.1, 2.42, 37.3], [4.1, 2.42, 34.12], [0.89, 2.42, 34.12], [0.9, 2.36, 31.19], [4.1, 2.43, 31.02], [4.05, 2.48, 27.97], [0.82, 2.45, 28.22], [7.06, 8.94, 43.53], [3.85, 8.93, 43.7], [3.85, 8.94, 40.5], [7.05, 8.94, 40.44], [7.05, 8.93, 37.3], [3.84, 8.93, 37.3], [3.84, 8.93, 34.12], [7.05, 8.93, 34.12], [7.07, 8.92, 30.81], [3.87, 8.93, 30.84], [3.55, 8.16, 26.21], [7.1, 8.75, 27.48]], "relaxed_positions_A": [[4.06, 0.94, 6.71], [1.24, 7.07, 6.7], [5.06, 2.82, 7.43], [5.69, 7.63, 7.59], [2.21, 1.47, 7.45], [4.86, 5.54, 7.72], [2.58, 5.82, 8.0], [3.51, 8.03, 7.89], [0.83, 4.33, 8.36], [5.48, 4.03, 8.73], [3.51, 3.97, 9.31], [1.13, 0.11, 9.62], [1.96, 2.3, 9.54], [6.05, 2.58, 9.94], [2.26, 6.58, 9.94], [5.44, 0.36, 10.26], [5.59, 5.13, 10.43], [3.43, 0.95, 10.77], [6.74, 7.11, 11.09], [3.25, 5.06, 11.33], [2.04, 3.12, 11.61], [4.27, 7.07, 12.04], [6.44, 3.76, 12.19], [1.28, 5.66, 12.39], [5.86, 1.5, 12.55], [3.48, 1.86, 12.8], [4.34, 3.97, 12.86], [1.86, 0.17, 13.12], [4.48, 8.14, 13.63], [2.63, 7.97, 14.15], [6.56, 4.16, 14.41], [1.01, 6.28, 14.46], [5.05, 6.64, 14.72], [3.21, 2.48, 14.88], [4.46, 4.38, 15.08], [0.22, 1.07, 15.23], [2.46, 5.01, 15.65], [1.28, 3.07, 15.91], [4.17, 1.0, 16.23], [7.48, 7.2, 16.48], [5.23, 3.0, 16.91], [5.48, 7.83, 17.06], [2.24, 1.59, 17.26], [4.89, 5.57, 17.42], [2.51, 5.93, 17.67], [3.37, 8.04, 17.73], [0.89, 4.24, 17.99], [5.45, 4.07, 18.5], [3.59, 3.9, 19.02], [1.11, 0.09, 19.28], [1.97, 2.21, 19.33], [6.01, 2.57, 19.58], [2.24, 6.55, 19.74], [5.43, 0.31, 19.95], [5.67, 5.14, 20.1], [3.42, 0.96, 20.56], [6.71, 7.14, 20.77], [3.16, 5.07, 21.06], [1.98, 3.1, 21.4], [4.31, 7.06, 21.68], [6.39, 3.74, 21.89], [1.24, 5.64, 22.2], [5.82, 1.48, 22.26], [3.48, 1.78, 22.64], [4.27, 3.97, 22.55], [1.95, 0.08, 22.86], [2.56, 16.27, 23.37], [2.65, 7.86, 23.78], [6.35, 4.23, 24.19], [7.26, 6.43, 24.14], [4.99, 6.7, 24.41], [3.21, 2.64, 24.73], [4.18, 4.62, 24.61], [0.37, 1.18, 24.76], [2.15, 5.24, 25.49], [1.28, 3.12, 25.36], [2.12, 9.08, 6.71], [5.73, 15.21, 6.7], [3.13, 10.96, 7.43], [3.76, 15.77, 7.59], [6.7, 9.61, 7.45], [2.93, 13.68, 7.72], [7.06, 13.96, 8.0], [8.0, 16.17, 7.89], [5.32, 12.47, 8.36], [3.54, 12.17, 8.73], [8.0, 12.11, 9.31], [5.62, 8.24, 9.62], [6.44, 10.44, 9.54], [4.12, 10.72, 9.94], [6.75, 14.72, 9.94], [3.51, 8.5, 10.26], [3.65, 13.27, 10.43], [1.5, 9.09, 10.77], [4.81, 15.25, 11.09], [7.74, 13.2, 11.33], [6.52, 11.26, 11.61], [8.75, 15.2, 12.04], [4.51, 11.9, 12.19], [5.76, 13.8, 12.39], [3.92, 9.64, 12.55], [7.96, 10.0, 12.8], [2.41, 12.11, 12.86], [6.34, 8.31, 13.12], [2.55, 16.28, 13.63], [7.11, 16.11, 14.15], [4.63, 12.3, 14.41], [5.49, 14.42, 14.46], [3.11, 14.77, 14.72], [7.69, 10.62, 14.88], [2.53, 12.52, 15.08], [4.7, 9.21, 15.23], [6.94, 13.15, 15.65], [5.77, 11.21, 15.91], [2.23, 9.14, 16.23], [5.55, 15.33, 16.48], [3.3, 11.14, 16.91], [3.54, 15.97, 17.06], [6.73, 9.73, 17.26], [2.96, 13.71, 17.42], [7.0, 14.07, 17.67], [7.86, 16.18, 17.73], [5.38, 12.38, 17.99], [3.52, 12.21, 18.5], [8.08, 12.04, 19.02], [5.6, 8.23, 19.28], [6.46, 10.35, 19.33], [4.08, 10.71, 19.58], [6.73, 14.68, 19.74], [3.49, 8.45, 19.95], [3.74, 13.28, 20.1], [1.47, 9.08, 20.51], [4.78, 15.29, 20.81], [7.7, 13.23, 21.07], [6.52, 11.26, 21.36], [2.44, 15.21, 21.7], [4.52, 11.89, 21.89], [5.78, 13.79, 22.2], [3.86, 9.63, 22.14], [7.97, 9.94, 22.56], [2.41, 12.11, 22.55], [6.37, 8.25, 22.8], [4.43, 8.19, 23.29], [7.23, 15.9, 23.81], [4.62, 12.27, 24.16], [5.5, 14.43, 24.23], [3.18, 14.76, 24.49], [7.75, 10.65, 24.62], [2.44, 12.56, 24.66], [4.75, 9.37, 24.67], [6.88, 13.14, 25.54], [5.9, 11.12, 25.45], [3.75, 12.23, 43.6], [6.96, 12.22, 43.77], [6.96, 12.23, 40.57], [3.74, 12.23, 40.51], [3.74, 12.22, 37.37], [6.95, 12.22, 37.37], [6.95, 12.22, 34.19], [3.74, 12.22, 34.19], [3.7, 12.16, 30.99], [6.91, 12.26, 30.85], [7.06, 13.14, 27.86], [3.74, 12.2, 27.66], [6.82, 15.48, 43.6], [3.61, 15.48, 43.77], [3.62, 15.49, 40.57], [6.82, 15.48, 40.51], [6.82, 15.48, 37.37], [3.61, 15.48, 37.37], [3.61, 15.48, 34.19], [6.82, 15.48, 34.19], [6.65, 15.53, 30.97], [3.47, 15.43, 30.96], [2.8, 15.93, 26.49], [6.18, 15.93, 27.45], [4.01, 5.71, 43.6], [7.22, 5.71, 43.77], [7.23, 5.72, 40.57], [4.01, 5.71, 40.51], [4.0, 5.71, 37.37], [7.21, 5.71, 37.37], [7.21, 5.71, 34.19], [4.0, 5.71, 34.19], [4.17, 5.79, 31.04], [0.96, 5.7, 30.99], [1.47, 5.73, 27.77], [4.62, 5.49, 27.82], [0.93, 2.46, 43.6], [4.14, 2.46, 43.77], [4.15, 2.46, 40.57], [0.93, 2.46, 40.51], [0.92, 2.46, 37.37], [4.13, 2.46, 37.37], [4.13, 2.46, 34.19], [0.92, 2.46, 34.19], [0.91, 2.38, 31.23], [4.11, 2.46, 31.09], [4.06, 2.51, 28.02], [0.82, 2.44, 28.24], [7.09, 8.97, 43.6], [3.88, 8.97, 43.77], [3.88, 8.98, 40.57], [7.08, 8.97, 40.51], [7.08, 8.97, 37.37], [3.87, 8.97, 37.37], [3.87, 8.97, 34.19], [7.08, 8.97, 34.19], [7.1, 8.95, 30.8], [3.9, 8.97, 30.94], [3.54, 8.09, 26.15], [7.13, 8.78, 27.51]], "largest_force_eV_per_A": 0.075}, "notes_on_the_results": {"warnings": ["The joined cell has rearranged, moving an atom of Na in NaI by 1.9 Å, and another search could end elsewhere."]}, "run_times": ["structure search with the learned potential PET-MAD and D3 (212 atoms): 358 s on 16 vCPUs (Intel Xeon).", "r²SCAN+rVV10 potentials and edges of a bulk crystal in our DFT code, 2 runs (2 to 19 atoms): 6 to 7 s each on 16 vCPUs (Intel Xeon).", "HSE06 band edges of a bulk crystal in our DFT code (19 atoms): 8 s on 60 vCPUs (AMD EPYC).", "HSE06 band edges of a bulk crystal in our DFT code (2 atoms): 5 s on 16 vCPUs (AMD EPYC).", "r²SCAN+rVV10 relaxation of a slab in our DFT code, 3 runs (60 to 212 atoms): 42 to 1,108 s each on 16 vCPUs (AMD EPYC).", "r²SCAN+rVV10 single point of a slab in our DFT code, 3 runs (60 to 212 atoms): 32 to 413 s each on 16 vCPUs (AMD EPYC, Intel Xeon)."]}